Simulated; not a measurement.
{"series": "The (001) films of TaP (TaAs type) whose faces are the two unlike sides of one cut, with the upper ending in Ta, with F on the upper face", "what_changes": "the thickness", "about": "These values are gathered from the members' own records, and the series may have further members that aren't given here. A pair of members is compared in the methods that have both. The methods disagree on it if two put it in opposite orders, each by more than any stated margin, and it's otherwise too close to tell if one is within that margin. Signs are counted likewise. A percentage is null where the mean size is within the margin. Agreement between methods doesn't show that they're right.", "quantities": [{"quantity": "the ballistic conductance per area along [100], in 1/(fΩ m²)", "methods_and_checks": ["Plane-wave DFT in VASP, for perfect, free-standing cuts through the crystal, relaxed in r²SCAN, and scaled to each other method's lattice. The cover has one atom in each repeat of the bare film, or 9.0 per nm². It's perfectly ordered, so it changes the bands but scatters nothing. Its atoms lie 3.3 Å apart, in rows that are 3.3 Å apart and run at 0° to [100] and 90° to [010]. PBEsol+SOC has spin–orbit coupling. Sizes are nominal. The ballistic conductance counts the open channels at 300 K, and isn't a resistivity. It hasn't been checked against measurements."], "members": [{"member": "0.57 nm, of Ta2FP2", "note": "Of the bare film. It has moments in r²SCAN, unlike the bulk in these runs. r²SCAN tends to overestimate a metal's moments, so they may be too large or spurious. Of the bare film. The methods differ by over half on the largest moment, which is part of their spread.", "r²SCAN": 0.785, "PBEsol": 0.769, "RPBE": 0.756, "PBEsol+SOC": 0.776}, {"member": "1.14 nm, of Ta4FP4", "note": "Of the bare film. It has moments in r²SCAN, unlike the bulk in these runs. r²SCAN tends to overestimate a metal's moments, so they may be too large or spurious. Of the bare film. The methods differ by over half on the largest moment, which is part of their spread.", "r²SCAN": 0.473, "PBEsol": 0.496, "RPBE": 0.467, "PBEsol+SOC": 0.482}], "agreement": {"margin": 0.001, "all methods": {"on_each_member's_sign": {"agree": 2, "disagree": 0}, "on_each_pair's_order": {"agree": 1, "disagree": 0}}, "PBEsol against r²SCAN": {"on_each_member's_sign": {"agree": 2, "disagree": 0}, "on_each_pair's_order": {"agree": 1, "disagree": 0}, "mean_difference": 0.0035, "mean_absolute_difference_as_percent_of_the_mean_size": 3.1, "mean_absolute_difference_in_changes_between_members_as_percent_of_their_mean_size": 12.5}, "RPBE against r²SCAN": {"on_each_member's_sign": {"agree": 2, "disagree": 0}, "on_each_pair's_order": {"agree": 1, "disagree": 0}, "mean_difference": -0.0175, "mean_absolute_difference_as_percent_of_the_mean_size": 2.8, "mean_absolute_difference_in_changes_between_members_as_percent_of_their_mean_size": 7.4}, "PBEsol+SOC against r²SCAN": {"on_each_member's_sign": {"agree": 2, "disagree": 0}, "on_each_pair's_order": {"agree": 1, "disagree": 0}, "mean_difference": 0.0, "mean_absolute_difference_as_percent_of_the_mean_size": 1.4, "mean_absolute_difference_in_changes_between_members_as_percent_of_their_mean_size": 5.8}}}, {"quantity": "the ballistic conductance per area along [010], in 1/(fΩ m²)", "methods_and_checks": ["Plane-wave DFT in VASP, for perfect, free-standing cuts through the crystal, relaxed in r²SCAN, and scaled to each other method's lattice. The cover has one atom in each repeat of the bare film, or 9.0 per nm². It's perfectly ordered, so it changes the bands but scatters nothing. Its atoms lie 3.3 Å apart, in rows that are 3.3 Å apart and run at 0° to [100] and 90° to [010]. PBEsol+SOC has spin–orbit coupling. Sizes are nominal. The ballistic conductance counts the open channels at 300 K, and isn't a resistivity. It hasn't been checked against measurements."], "members": [{"member": "0.57 nm, of Ta2FP2", "note": "Of the bare film. It has moments in r²SCAN, unlike the bulk in these runs. r²SCAN tends to overestimate a metal's moments, so they may be too large or spurious. Of the bare film. The methods differ by over half on the largest moment, which is part of their spread.", "r²SCAN": 0.32, "PBEsol": 0.358, "RPBE": 0.331, "PBEsol+SOC": 0.362}, {"member": "1.14 nm, of Ta4FP4", "note": "Of the bare film. It has moments in r²SCAN, unlike the bulk in these runs. r²SCAN tends to overestimate a metal's moments, so they may be too large or spurious. Of the bare film. The methods differ by over half on the largest moment, which is part of their spread.", "r²SCAN": 0.218, "PBEsol": 0.247, "RPBE": 0.222, "PBEsol+SOC": 0.246}], "agreement": {"margin": 0.001, "all methods": {"on_each_member's_sign": {"agree": 2, "disagree": 0}, "on_each_pair's_order": {"agree": 1, "disagree": 0}}, "PBEsol against r²SCAN": {"on_each_member's_sign": {"agree": 2, "disagree": 0}, "on_each_pair's_order": {"agree": 1, "disagree": 0}, "mean_difference": 0.0335, "mean_absolute_difference_as_percent_of_the_mean_size": 12.5, "mean_absolute_difference_in_changes_between_members_as_percent_of_their_mean_size": 8.8}, "RPBE against r²SCAN": {"on_each_member's_sign": {"agree": 2, "disagree": 0}, "on_each_pair's_order": {"agree": 1, "disagree": 0}, "mean_difference": 0.0075, "mean_absolute_difference_as_percent_of_the_mean_size": 2.8, "mean_absolute_difference_in_changes_between_members_as_percent_of_their_mean_size": 6.9}, "PBEsol+SOC against r²SCAN": {"on_each_member's_sign": {"agree": 2, "disagree": 0}, "on_each_pair's_order": {"agree": 1, "disagree": 0}, "mean_difference": 0.035, "mean_absolute_difference_as_percent_of_the_mean_size": 13.0, "mean_absolute_difference_in_changes_between_members_as_percent_of_their_mean_size": 13.7}}}, {"quantity": "the adsorption energy over half a molecule, in eV", "methods_and_checks": ["Plane-wave DFT in VASP, for perfect, free-standing cuts through the crystal, relaxed in r²SCAN, and scaled to each other method's lattice. The cover has one atom in each repeat of the bare film, or 9.0 per nm². It's perfectly ordered, so it changes the bands but scatters nothing. Its atoms lie 3.3 Å apart, in rows that are 3.3 Å apart and run at 0° to [100] and 90° to [010]. PBEsol+SOC has spin–orbit coupling. Sizes are nominal. The ballistic conductance counts the open channels at 300 K, and isn't a resistivity. It hasn't been checked against measurements."], "members": [{"member": "0.57 nm, of Ta2FP2", "note": "Of the bare film. It has moments in r²SCAN, unlike the bulk in these runs. r²SCAN tends to overestimate a metal's moments, so they may be too large or spurious. Of the bare film. The methods differ by over half on the largest moment, which is part of their spread.", "r²SCAN": -5.14, "PBEsol": -4.96, "RPBE": -4.65}, {"member": "1.14 nm, of Ta4FP4", "note": "Of the bare film. It has moments in r²SCAN, unlike the bulk in these runs. r²SCAN tends to overestimate a metal's moments, so they may be too large or spurious. Of the bare film. The methods differ by over half on the largest moment, which is part of their spread.", "r²SCAN": -5.11, "PBEsol": -4.9, "RPBE": -4.6}], "agreement": {"margin": 0.03, "all methods": {"on_each_member's_sign": {"agree": 2, "disagree": 0}, "on_each_pair's_order": {"agree": 0, "disagree": 0, "too_close_to_tell": 1}}, "PBEsol against r²SCAN": {"on_each_member's_sign": {"agree": 2, "disagree": 0}, "on_each_pair's_order": {"agree": 0, "disagree": 0, "too_close_to_tell": 1}, "mean_difference": 0.195, "mean_absolute_difference_as_percent_of_the_mean_size": 3.8, "mean_absolute_difference_in_changes_between_members_as_percent_of_their_mean_size": null}, "RPBE against r²SCAN": {"on_each_member's_sign": {"agree": 2, "disagree": 0}, "on_each_pair's_order": {"agree": 0, "disagree": 0, "too_close_to_tell": 1}, "mean_difference": 0.5, "mean_absolute_difference_as_percent_of_the_mean_size": 9.8, "mean_absolute_difference_in_changes_between_members_as_percent_of_their_mean_size": null}}}]}